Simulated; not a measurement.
{"property": "nucleation of a metal on a surface: a small cluster, flat against heaped", "metal": "Pd", "atoms": 4, "substrate": "Ti(0001)", "series": ["Pd clusters on Ti(0001), by the number of atoms", "Clusters of 4 atoms on Ti(0001), by the metal", "Clusters of 4 Pd atoms, by the substrate"], "slab": "The slab was cut from the bulk crystal, and its lowest 32 atoms are held. Its cell has 64 atoms.", "method": "Plane-wave PAW DFT, with a dipole correction, a 3×3 k-mesh and 0.15 eV of Gaussian smearing, from which the energies are extrapolated to none. PBEsol (cutoff 420 eV) chose the structures. r²SCAN+rVV10 (450 eV) and RPBE (420 eV) relaxed those again wherever they give a value, with no wider search. Each of these has its own lattice constant, with r²SCAN+rVV10's c/a. In the DFT code each final energy had a search for lower electronic states with collinear spins, which doesn't try every magnetic order. There is no spin–orbit, zero-point or thermal term, and no vibrations were calculated. The free atom is in each method's lowest state, which needn't be the real atom's.", "search": "The learned potentials PET-MAD-S v1.6.0 and PET-OMat-S v1.0.0 (with D3) relaxed 272 random, grown and altered starts, and any that split or came within 4.3 Å of its periodic image was dropped. PBEsol at 420 eV on a 2×2 k-mesh shifted off Γ began to relax 10 of their low structures, and went on with 4, of which 2 had the full settings. A potential also chose some of the relaxations' steps, but every structure here ends on DFT's own forces (at most 0.06 eV/Å, or 0.08 in the other relaxed methods).", "definitions": "A cluster is heaped if an atom sits on top of others, or stands over 1.2 Å above one and clearly further from the slab, so an upright one counts. Any other is called flat, and can be tilted, puckered or even three-dimensional. Either may be a saddle. One under which a bond of the slab has parted counts apart, as reacted. Reactions, alloying and defects weren't searched for. But for their difference, the energies are of the lower of flat and heaped, and a positive binding is a gain.", "known_errors": "This method missed our own marks against measurements. In r²SCAN+rVV10, dimers' binding on metals had a median error of 47% (0.09 eV; always guessing the measured median gives 34%), too strong in 6 of 14, with the right sign in 10 of 11 changes over 0.1 eV. Lone atoms' binding, nearly all on metals, had a median error of 26% (0.53 eV; always guessing the measured median gives 15%), too strong in 21 of 26, with the right sign in 48 of 62 changes over 0.1 eV. Whether the flat cluster of six is the lower gave the observed wetting in 50 of 59 pairs, and wrongly said 'wets' in 9 and 'does not wet' in 0, while guessing that metals alone are wetted gets 50. No nitride, silica or passivated face was among these. A search of twice the effort from another seed, on 25 random pairs of this sort, ended over 0.1 eV lower for 8 of 129 structures and as much higher for 1 (by at most 1.2 eV, or 11% of that one's binding against free atoms). It found 6 forms that the first hadn't, and missed 3. With a denser mesh (and a metal one layer thicker) or a wider sheet, the binding per atom of 12 clusters of four against free atoms moved by at most 0.09 eV (2%). Heaped less flat moved by at most 0.11 eV (10% of its mean size), but for one case whose new search missed the lowest heap, by 2.0 eV.", "doubts": ["Bulk Pd is magnetic in r²SCAN+rVV10 and RPBE, which the real metal isn't.", "Some of these results are doubtful; see the notes after them."], "energies_eV": {"binding per atom, against lone adatoms": {"PBEsol": 0.03, "r²SCAN+rVV10": 0.23, "RPBE": 0.04}, "binding of the last atom, against a lone adatom": {"PBEsol": 0.04, "r²SCAN+rVV10": 0.37, "RPBE": -0.01}, "energy per atom over the bulk metal": {"PBEsol": -1.02, "r²SCAN+rVV10": -0.78, "RPBE": -1.18}, "binding per atom, against free atoms": {"PBEsol": 5.47, "r²SCAN+rVV10": 5.22, "RPBE": 4.27}, "binding against two clusters, of 2 and 2 atoms": {"PBEsol": 0.11, "r²SCAN+rVV10": 0.44, "RPBE": 0.04}}, "agreement_on_the_sign": {"binding per atom, against lone adatoms": "too close to tell, as a value is within 0.04 eV of zero"}, "forms_not_found": {"heaped": "Of the heaped structures that PBEsol followed, 1 became flat."}, "structures_in_PBEsol": {"surface_cell_ang": [[11.6, 0.0], [5.8, 10.05]], "flat": {"shape": "planar", "raised_atoms": 0, "distances_between_neighbours_ang": [2.79, 2.82, 2.84, 2.87], "each_atom's_nearest_in_the_slab_ang": ["Ti 2.47, Ti 2.55, Ti 2.66", "Ti 2.43, Ti 2.51, Ti 2.54", "Ti 2.42, Ti 2.55, Ti 2.59", "Ti 2.44, Ti 2.52, Ti 2.61"], "heights_over_the_clean_slab's_highest_atom_but_H_ang": [1.87, 1.77, 1.78, 1.83], "largest_move_of_a_slab_atom_but_H_ang": 0.23, "atoms'_Hirshfeld_moments_muB": [0.0, 0.0, 0.0, 0.0], "moment_of_the_cell_muB": 11.7, "work_function_eV": 4.36, "binding_within_the_cluster_lifted_off_and_frozen_eV": 4.62, "binding_of_that_frozen_cluster_to_the_slab_eV": 17.25, "distance_to_its_periodic_image_ang": 6.2, "atoms_from_its_middle_ang": ["Pd -0.41 -0.33 0.06", "Pd -2.29 -2.39 -0.04", "Pd 2.35 0.33 -0.03", "Pd 0.35 2.39 0.02"], "nearest_slab_atoms_ang": ["Ti 3.68 0.86 -1.99", "Ti -3.73 -1.65 -1.86", "Ti -0.80 3.40 -1.89", "Ti -0.77 -1.75 -1.94", "Ti 0.71 0.83 -1.92", "Ti -2.25 -4.24 -1.78", "Ti 2.07 -1.64 -1.69", "Ti 2.14 3.27 -1.67", "Ti -2.13 0.81 -1.61"]}}, "lone_adatom": {"binding_against_the_free_atom_eV": {"PBEsol": 5.44, "r²SCAN+rVV10": 4.99, "RPBE": 4.23}, "in_PBEsol": {"each_atom's_nearest_in_the_slab_ang": ["Ti 2.47, Ti 2.47, Ti 2.50"], "heights_over_the_clean_slab's_highest_atom_but_H_ang": [1.75], "largest_move_of_a_slab_atom_but_H_ang": 0.13, "atoms'_Hirshfeld_moments_muB": [0.0], "moment_of_the_cell_muB": 14.2, "work_function_eV": 4.41}}, "free_atom's_unpaired_electrons": {"PBEsol": 0.0, "r²SCAN+rVV10": 0.0, "RPBE": 0.0}, "bulk_metal_cohesive_energy_eV": {"PBEsol": 4.44, "r²SCAN+rVV10": 4.44, "RPBE": 3.09}, "clean_slab_in_PBEsol": {"work_function_eV": 4.47}, "other_runs": "Those of the lone adatom, the clean slab and the other references are in this pair's record of two atoms, and each smaller cluster's in its own.", "notes_on_the_results": {"doubts": ["With 4 Pd a learned potential gave a lower structure that came too near its periodic image, such as an endless chain, so a larger cell may hold a lower and longer shape.", "The program questioned the state or energy of the lone adatom in PBEsol (unconfirmed_state), the flat cluster of 3 in PBEsol (unconfirmed_state), the flat cluster in PBEsol (unconfirmed_state) and the clean slab in PBEsol (unconfirmed_state).", "The clean slab is magnetic in PBEsol, r²SCAN+rVV10 and RPBE, which may be an artefact, and the energies there include whatever of that magnetism the metal quenches."]}, "run_times": ["search for a cluster's structures on the learned potential PET-MAD-S v1.6.0 (68 atoms): 791 s on 8 vCPUs (AMD EPYC).", "search for a cluster's structures on the learned potential PET-OMat-S v1.0.0 (68 atoms): 511 s on 8 vCPUs (AMD EPYC).", "PBEsol points of a first look at a cluster (first steps chosen on PET-MAD-S v1.6.0, corrected to them), in the DFT code, 5 runs (68 atoms): 22 to 34 s each on one H100.", "PBEsol points of a first look at a cluster (first steps chosen on PET-OMat-S v1.0.0, corrected to them), in the DFT code, 5 runs (68 atoms): 20 to 27 s each on one H100.", "PBEsol points that relax a cluster (first steps chosen on PET-MAD-S v1.6.0, corrected to them), in the DFT code, 2 runs (68 atoms): 26 to 39 s each on one H100.", "PBEsol points that relax a cluster, with the search for lower states (first steps chosen on PET-OMat-S v1.0.0, corrected to them), in the DFT code (68 atoms): 83 s on one H100.", "PBEsol points that relax a cluster, with the search for lower states (first steps chosen on PET-MAD-S v1.6.0, corrected to them), in the DFT code (68 atoms): 68 s on one H100.", "r²SCAN+rVV10 points that relax a cluster, with the search for lower states (first steps chosen on PET-MAD-S v1.6.0, corrected to them), in the DFT code (68 atoms): 52 s on one H100.", "RPBE points that relax a cluster, with the search for lower states (first steps chosen on PET-MAD-S v1.6.0, corrected to them), in the DFT code (68 atoms): 62 s on one H100.", "PBEsol single points of a cluster lifted off its slab, with the search for lower states, in the DFT code (4 atoms): 11 s on one H100."]}